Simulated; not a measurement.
{"formula": "La5Rh3In2", "space_group": "I2_13", "property": "plasma frequency and Fermi velocity", "method": {"name": "r²SCAN", "program": "The DFT code and BoltzTraP2 26.3.1", "known_error": "In our tests on 28 metals, its plasma frequencies missed the measured ones by 13% in the median and were mostly too high, most of all in the magnets Fe and FeSn, at 1.7 and 2.6 times the measured."}, "notes": ["BoltzTraP2 interpolated the bands from 433 irreducible k-points. The sums over the Fermi surface are at 300 K, without spin–orbit coupling. The plasma frequency is Drude's, unscreened. All electrons are taken to have one mean free path λ, which isn't calculated. Correlations that make electrons heavier are left out."], "values": {"plasma_frequency_eV": 1.73, "rms_fermi_velocity_1e5_m_per_s": 1.67, "resistivity_times_mean_free_path_1e-16_ohm_m2": 30.6}, "structure": {"cell": {"a": 10.21}, "sites": [["La", "8a", 0.1023, 0.1023, 0.1023], ["La", "12b", 0.4409, 0, 0.25], ["Rh", "12b", 0.8879, 0, 0.25], ["In", "8a", 0.2957, 0.2957, 0.2957]], "relaxed_in": "r²SCAN", "starting_structure": "a guess, made by putting other elements into another crystal's structure, and relaxing or resizing it with learned potentials"}, "ground_state": {"method": "r²SCAN", "program": "dft", "energy_above_hull_meV_per_atom": 14, "magnetic_order": "none"}, "notes_on_the_results": {"notes": ["On their own k-mesh, these sums have 1.10 states per eV and atom at the Fermi level."]}, "run_times": {"this_property": ["r²SCAN single point with band energies, 9 runs (20 atoms, 5×5×5 k-mesh): from 22 s (bands at 18 k-points) to 2.8 min (bands at 433 k-points) on 16 vCPUs (AMD EPYC), summing to 15 min.", "BoltzTraP2, band interpolation and Boltzmann transport, 5 runs (20 atoms, 12 bands): from 3 s (76 irreducible k-points) to 7 s (433 irreducible k-points) on 4 vCPUs (AMD EPYC), summing to 21 s.", "Together these used 4.0 vCPU-hours."]}}